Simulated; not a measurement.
{"title": "H dissolved in Mo₃Si, between its sites and at its vacancies", "series": ["H in silicides, at vacancies", "H in silicides, between the sites", "Light impurities in Mo₃Si, at Mo vacancies", "Light impurities in Mo₃Si, at Si vacancies", "Light impurities in Mo₃Si, between the sites"], "method": "Plane-wave PAW DFT in VASP 6.6.1, in a neutral periodic cell of the ideal crystal, of fixed size, with no spin–orbit coupling. The supercells have no spin, though PBEsol tested the guest's main structures for a moment. The learned potentials PET-MAD-S 1.6 and PET-OMat-S 1.0 proposed structures and shaped the optimiser's steps, and give none of the values. r²SCAN relaxed them with quicker settings: a coarse 2×2×2 k-mesh, a smearing of 0.2 eV, a cutoff of 400 eV, and softer PAW datasets, some with fewer semicore shells. Those also gave the guest's force constants, by central differences with the host held still. Its final energies are single points at 500 eV, with the recommended or harder datasets, on a 4×4×4 mesh in the coarse mesh's density (Harris's energy), extrapolated from a smearing of 0.1 eV to none. For those each structure was given any symmetry that it had within 0.1 Å, and stretched to those datasets' lattice, which was relaxed at 800 eV. r²SCAN+rVV10, PBEsol and RPBE gave single points at those structures on the coarse mesh, stretched to each one's own lattice (for r²SCAN+rVV10 only to first order, by the pressure), and take r²SCAN's correction for the mesh and its force constants. Each relaxed its own gases and elements.", "search": "Each potential relaxed the guest from starts all over the crystal and within 2.8 Å of each vacancy, and shook the lowest forms. Forms with a neighbour of another element in the vacancy, and the guest at that neighbour's site, were also sought. r²SCAN screened the unlike low ones by single points, and relaxed the likeliest. A lower form can be missed, and the guest meets no other defect or guest. Twenty random cases were searched again, harder and from another seed but with the same potentials. They gave no lower interstitial, and one trap that was 0.04 eV lower. ", "definitions": "A solution energy is that of putting one guest atom in the crystal, in the lowest form found, and is positive where that costs energy. It's static unless it has the zero-point energies, of the guest and the gas alone. At a vacancy the guest may take the empty site or lie beside it, and the removed atom joins its own pure element (body-centred cubic Mo; diamond-cubic Si), so those energies are lower in a crystal that is poor in that element, and the sites are not for one equilibrium. A binding energy is that gained when an interstitial guest meets a vacancy that is already there. A solubility is the guests per host atom in equilibrium with 1 bar of each named gas, for an ideal gas and guests that don't meet. Above about −2 it only says how far the guest's activity must fall for the solution to be dilute, and any compound that the guest forms with the host would cap it. Values at a temperature count the guest's own harmonic vibrations and its equivalent places, but not the host's vibrations, expansion, melting or changes of phase, which can be worth a decade or two. A relaxation volume is the defect's swelling of the crystal at a fixed shape: the rise in the cell's pressure times its volume, over the bulk modulus for an even scaling of the perfect crystal. A free crystal's can differ much where the crystal is anisotropic or its atoms shift under pressure, and a small one even in sign. The strain energy is roughly what the even swelling would release, and hasn't been taken off.", "known_errors": "We found no sound measurement for this sort of guest and host, so these values are unchecked. In tests, a still finer mesh moved solution and binding energies by up to 0.07 eV (6%) in eight cases, harder datasets at 600 eV by up to 0.04 eV (1%) in six, and a self-consistent density moved five solution energies by up to 0.03 eV (1%). Seventeen metals' vacancies were within 3% of a second program's. The fine mesh's own correction can be 0.6 eV (20 to 60%), so the other methods, which borrow it, aren't wholly independent. The cell's size wasn't tested. Relaxation volumes come from the coarse mesh, and were up to 12% off for five interstitials, and probably about 20% for copper's vacancy, though one doubtful test gave 50%.", "host": {"name": "Mo₃Si", "structure": "Cr₃Si type (A15)", "space_group": "Pm-3n (223)", "r²SCAN lattice constants, Å": [4.89, 4.89, 4.89], "r²SCAN bulk modulus, under a uniform stretch with no relaxation, GPa": 265, "supercell": "128 sites, about 14 Å or more from their images", "formation energy, eV per atom": {"r²SCAN": -0.33, "r²SCAN+rVV10": -0.34, "PBEsol": -0.37, "RPBE": -0.31}, "r²SCAN mean Bader charges, e": {"Mo": 0.2, "Si": -0.61}}, "forms": {"as an interstitial": {"solution energy, eV": {"from H₂ gas": {"static": {"r²SCAN": 1.03, "r²SCAN+rVV10": 1.01, "PBEsol": 0.86, "RPBE": 1.1}, "with zero-point energies": {"r²SCAN": 1.17, "r²SCAN+rVV10": 1.15, "PBEsol": 1.0, "RPBE": 1.24}}}, "agreement": "r²SCAN, r²SCAN+rVV10, PBEsol and RPBE put the static solution energy from H₂ gas from 0.86 to 1.10 eV, a spread of 23% of r²SCAN's value.", "log₁₀ of the solubility in this form": {"under H₂": {"100 °C": {"r²SCAN": -18.6, "r²SCAN+rVV10": -18.3, "PBEsol": -16.2, "RPBE": -19.5}, "400 °C": {"r²SCAN": -11.8, "r²SCAN+rVV10": -11.6, "PBEsol": -10.3, "RPBE": -12.2}, "800 °C": {"r²SCAN": -8.5, "r²SCAN+rVV10": -8.4, "PBEsol": -7.6, "RPBE": -8.8}}}, "r²SCAN's lowest form": {"form": "The guest lies 1.73 Å from the nearest site, which is one of Mo.", "guest's nearest atoms' distances, Å": {"Mo": [1.8, 1.8, 1.8, 1.8]}, "guest's Bader charge, e": -0.48, "guest's Bader volume, Å³": 3.2, "quanta of the guest's vibrations, meV": [158, 158, 229], "relaxation volume, Å³": 3.4, "strain energy of the fixed cell, eV": 0.01, "atoms around the guest (x y z from it, Å)": "Mo 0.00 1.26 -1.28; Mo 0.00 -1.26 -1.28; Mo 1.26 0.00 1.28; Mo -1.26 0.00 1.28; Si 2.46 0.00 -1.23; Si 0.00 2.46 1.23; Si -2.46 0.00 -1.23; Si 0.00 -2.46 1.23; Mo 2.45 2.45 0.00; Mo -2.45 2.45 0.00; Mo 2.45 -2.45 0.00; Mo -2.45 -2.45 0.00"}, "other low forms": [{"static energy over that form, eV": {"r²SCAN": 0.12, "r²SCAN+rVV10": 0.12, "PBEsol": 0.08, "RPBE": 0.11}, "in r²SCAN": {"form": "The guest lies 1.75 Å from the nearest site, which is one of Si.", "guest's nearest atoms' distances, Å": {"Mo": [1.82, 1.82, 1.82], "Si": [1.87]}, "guest's Bader charge, e": -0.53, "guest's Bader volume, Å³": 3.5, "quanta of the guest's vibrations, meV": [91, 179, 179], "relaxation volume, Å³": 2.8, "strain energy of the fixed cell, eV": 0.0, "atoms around the guest (x y z from it, Å)": "Mo 0.21 -1.03 -1.48; Mo 1.48 0.21 1.03; Mo -1.03 1.48 -0.21; Si -1.08 -1.08 1.08; Si 1.46 1.46 -1.46; Mo 1.44 -2.24 1.01; Mo -2.24 -1.01 -1.44; Mo -1.01 1.44 2.24; Mo -1.01 1.44 -2.66; Mo 1.44 2.66 1.01; Mo 2.66 -1.01 -1.44"}}, {"static energy over that form, eV": {"r²SCAN": 0.2, "r²SCAN+rVV10": 0.19, "PBEsol": 0.19, "RPBE": 0.18}, "in r²SCAN": {"form": "The guest lies 1.63 Å from the nearest site, which is one of Si.", "guest's nearest atoms' distances, Å": {"Si": [1.78], "Mo": [1.79, 1.81, 1.81]}, "guest's Bader charge, e": -0.59, "guest's Bader volume, Å³": 3.6, "quanta of the guest's vibrations, meV": [134, 150, 206], "relaxation volume, Å³": 3.2, "strain energy of the fixed cell, eV": 0.0, "atoms around the guest (x y z from it, Å)": "Si 0.81 0.00 1.59; Mo -1.77 0.00 0.23; Mo 0.77 1.26 -1.05; Mo 0.77 -1.26 -1.05; Mo -1.70 0.00 -2.24; Mo -0.47 -2.45 1.46; Mo -0.47 2.45 1.46; Si -1.70 -2.45 -1.00; Si -1.70 2.45 -1.00; Mo -1.70 0.00 2.67; Mo 3.20 0.00 0.23; Mo 1.97 2.44 1.45; Mo 1.97 -2.44 1.45"}}]}, "at the Mo vacancy": {"lone vacancy's formation energy, eV": {"r²SCAN": 2.24, "r²SCAN+rVV10": 2.35, "PBEsol": 2.36, "RPBE": 2.07}, "solution energy, with the making of the vacancy, eV": {"from H₂ gas": {"static": {"r²SCAN": 2.23, "r²SCAN+rVV10": 2.3, "PBEsol": 2.17, "RPBE": 2.19}, "with zero-point energies": {"r²SCAN": 2.31, "r²SCAN+rVV10": 2.37, "PBEsol": 2.26, "RPBE": 2.27}}}, "binding energy, eV": {"static": {"r²SCAN": 1.04, "r²SCAN+rVV10": 1.06, "PBEsol": 1.05, "RPBE": 0.98}, "with zero-point energies": {"r²SCAN": 1.1, "r²SCAN+rVV10": 1.12, "PBEsol": 1.11, "RPBE": 1.04}}, "agreement": "r²SCAN, r²SCAN+rVV10, PBEsol and RPBE put the static binding energy from 0.98 to 1.06 eV, a spread of 8% of r²SCAN's value.", "log₁₀ of the vacancies per host atom that would trap half of the guests": {"100 °C": {"r²SCAN": -15.5, "r²SCAN+rVV10": -15.8, "PBEsol": -15.4, "RPBE": -14.6}, "400 °C": {"r²SCAN": -8.7, "r²SCAN+rVV10": -8.9, "PBEsol": -8.6, "RPBE": -8.2}, "800 °C": {"r²SCAN": -5.5, "r²SCAN+rVV10": -5.6, "PBEsol": -5.4, "RPBE": -5.2}}, "in r²SCAN": {"form": "The guest lies 1.37 Å from the nearest site, which is one of Mo. Site with no atom of its own within 0.7 Å: Mo (1.4 Å from the guest).", "guest's nearest atoms' distances, Å": {"Mo": [1.87, 1.87, 1.88], "Si": [2.39]}, "guest's Bader charge, e": -0.38, "guest's Bader volume, Å³": 4.4, "quanta of the guest's vibrations, meV": [124, 132, 170], "relaxation volume, Å³": -4.2, "strain energy of the fixed cell, eV": 0.01, "atoms around the guest (x y z from it, Å)": "Mo 0.43 1.25 1.33; Mo 0.43 -1.25 1.33; Mo 1.49 0.00 -1.15; Si -2.00 0.00 1.31; Si 0.39 -2.42 -1.13; Si 0.39 2.42 -1.13; Si 2.86 0.00 1.31; Mo -2.03 2.46 0.11; Mo -2.03 -2.46 0.11; Mo -3.05 0.00 -1.11"}}, "at the Si vacancy": {"lone vacancy's formation energy, eV": {"r²SCAN": 3.72, "r²SCAN+rVV10": 3.86, "PBEsol": 3.92, "RPBE": 3.5}, "solution energy, with the making of the vacancy, eV": {"from H₂ gas": {"static": {"r²SCAN": 3.4, "r²SCAN+rVV10": 3.48, "PBEsol": 3.39, "RPBE": 3.33}, "with zero-point energies": {"r²SCAN": 3.42, "r²SCAN+rVV10": 3.51, "PBEsol": 3.43, "RPBE": 3.36}}}, "binding energy, eV": {"static": {"r²SCAN": 1.36, "r²SCAN+rVV10": 1.39, "PBEsol": 1.38, "RPBE": 1.28}, "with zero-point energies": {"r²SCAN": 1.47, "r²SCAN+rVV10": 1.5, "PBEsol": 1.49, "RPBE": 1.39}}, "agreement": "r²SCAN, r²SCAN+rVV10, PBEsol and RPBE put the static binding energy from 1.28 to 1.39 eV, a spread of 8% of r²SCAN's value.", "log₁₀ of the vacancies per host atom that would trap half of the guests": {"100 °C": {"r²SCAN": -20.8, "r²SCAN+rVV10": -21.2, "PBEsol": -20.9, "RPBE": -19.6}, "400 °C": {"r²SCAN": -11.8, "r²SCAN+rVV10": -12.1, "PBEsol": -11.9, "RPBE": -11.2}, "800 °C": {"r²SCAN": -7.7, "r²SCAN+rVV10": -7.8, "PBEsol": -7.7, "RPBE": -7.3}}, "in r²SCAN": {"form": "The guest lies 1.13 Å from the nearest site, which is one of Si. Site with no atom of its own within 0.7 Å: Si (1.1 Å from the guest).", "guest's nearest atoms' distances, Å": {"Mo": [1.97, 1.97, 1.97]}, "guest's Bader charge, e": -0.37, "guest's Bader volume, Å³": 4.7, "quanta of the guest's vibrations, meV": [104, 104, 116], "relaxation volume, Å³": -3.0, "strain energy of the fixed cell, eV": 0.0, "atoms around the guest (x y z from it, Å)": "Mo 0.55 0.65 1.77; Mo -0.65 -1.77 0.55; Mo 1.77 -0.55 -0.65; Mo -0.66 -1.77 -1.88; Mo -1.88 0.66 1.77; Mo 1.77 1.88 -0.66; Si 1.80 -1.80 1.80; Mo -3.08 -0.56 -0.66; Mo 0.56 0.66 -3.08; Mo -0.66 3.08 0.56"}}}, "run_times": ["a perfect crystal, relaxed in r²SCAN in VASP, 4 runs (1 to 8 atoms): 74 to 553 s each on 32 vCPUs (AMD EPYC, Intel Xeon).", "a perfect crystal, relaxed in PBEsol in VASP, 3 runs (1 to 8 atoms): 35 to 186 s each on 32 vCPUs (AMD EPYC).", "a perfect crystal, relaxed in RPBE in VASP, 3 runs (1 to 8 atoms): 33 to 226 s each on 32 vCPUs (AMD EPYC, Intel Xeon).", "a perfect crystal, relaxed in r²SCAN+rVV10 in VASP, 3 runs (1 to 8 atoms): 50 to 246 s each on 32 vCPUs (AMD EPYC).", "a reference gas, relaxed in r²SCAN in VASP, with its vibrations (2 atoms): 197 s on 16 vCPUs (AMD EPYC).", "a reference gas, relaxed in PBEsol in VASP, with its vibrations (2 atoms): 195 s on 16 vCPUs (AMD EPYC).", "a reference gas, relaxed in RPBE in VASP, with its vibrations (2 atoms): 90 s on 16 vCPUs (AMD EPYC).", "a reference gas, relaxed in r²SCAN+rVV10 in VASP, with its vibrations (2 atoms): 550 s on 16 vCPUs (AMD EPYC).", "single points in r²SCAN and r²SCAN+rVV10 in VASP, with Bader charges by critic2, and r²SCAN's levels on the fine mesh, 10 runs (127 to 129 atoms): 4,302 to 18,278 s each on 32 vCPUs (AMD EPYC, Intel Xeon).", "a PBEsol single point in VASP, on the coarse mesh, 10 runs (127 to 129 atoms): 1,063 to 1,562 s each on 16 vCPUs (AMD EPYC, Intel Xeon).", "a RPBE single point in VASP, on the coarse mesh, 10 runs (127 to 129 atoms): 1,124 to 2,273 s each on 16 vCPUs (AMD EPYC, Intel Xeon).", "a search for forms and paths with the learned potential PET-MAD-S 1.6, which only proposes structures (129 atoms): 2,803 s on 8 vCPUs (AMD EPYC).", "a search for forms and paths with the learned potential PET-OMat-S 1.0, which only proposes structures (129 atoms): 1,167 s on 8 vCPUs (Intel Xeon).", "the choice of the next runs, with any further paths from the learned potential PET-MAD-S 1.6, 4 runs: 2 to 3 s each on 4 vCPUs (AMD EPYC, Intel Xeon).", "a r²SCAN single point in VASP, to screen a proposed structure, 25 runs (127 to 129 atoms): 858 to 3,821 s each on 16 vCPUs (AMD EPYC, Intel Xeon).", "a r²SCAN relaxation in VASP, with the guest's force constants, 8 runs (128 to 129 atoms): 2,320 to 6,470 s each on 32 vCPUs (AMD EPYC, Intel Xeon).", "a r²SCAN search for a saddle in VASP, with the guest's force constants and a descent to its ends, 2 runs (129 atoms): 5,197 to 7,807 s each on 32 vCPUs (AMD EPYC).", "PBEsol single points in VASP, with and without spin, 4 runs (128 to 129 atoms): 2,159 to 3,702 s each on 16 vCPUs (AMD EPYC, Intel Xeon).", "a search for single sites' forms with the learned potential PET-MAD-S 1.6, which only proposes structures, 2 runs (127 atoms): 333 to 623 s each on 4 vCPUs (AMD EPYC).", "a search for single sites' forms with the learned potential PET-OMat-S 1.0, which only proposes structures, 2 runs (127 atoms): 167 to 230 s each on 4 vCPUs (AMD EPYC).", "a r²SCAN relaxation in VASP, 2 runs (127 atoms): 2,171 to 2,423 s each on 32 vCPUs (AMD EPYC).", "a search for the guest's forms at a vacancy with the learned potential PET-MAD-S 1.6, which only proposes structures, 4 runs (128 atoms): 205 to 329 s each on 8 vCPUs (AMD EPYC, Intel Xeon).", "a search for the guest's forms at a vacancy with the learned potential PET-OMat-S 1.0, which only proposes structures, 2 runs (128 atoms): 120 to 124 s each on 8 vCPUs (Intel Xeon)."]}